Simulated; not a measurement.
{"film": "amorphous In–Ga–Zn oxide (In:Ga:Zn = 1:3:6)", "defect": "one added Cl", "series": "Added Cl atoms in amorphous In–Ga–Zn oxide (In:Ga:Zn = 1:3:6), from site to site", "method": "Plane-wave PAW DFT in our DFT code, at the one k-point (¼, ¼, ¼) and at the film's own fixed lattice. r²SCAN found the structures, with the middle of a smooth cutoff at 330 eV in the searches and then at 540 eV. HSE06, DD-PBE0 and HISS are single points at those structures, at 510 eV. DD-PBE0 has 1/ε∞ = 0.288 of exact exchange, by the film's calculated ε∞, and HISS is a double range-separated hybrid. An even number of electrons was relaxed without spin, and then tested for a lower magnetic state in r²SCAN, but not in the hybrids. \"HSE06, relaxed\" is no single point, but has each structure converged again in HSE06. At each charge DFT relaxed starting structures about the site. Where a first round of those gave a form of the wanted sort, with an even number of electrons, a learned potential proposed more. The lowest form of that sort was taken, which needn't be the lowest in the cell. Where hops were searched, it then settled, step by step, into any lower minimum that it reaches with its charge kept, either over less than 0.2 eV or, if that minimum is no hop away, by a way no higher than its lowest hop. The film wasn't annealed about it. Only the ion Cl⁻ was searched, between the film's atoms or in the place of an O that it pushes out. The first starts lay within about 3.5 Å of the chosen O, and were followed wherever they relaxed to. A hop moves the defect by over 1.5 Å, or changes which anions are bonded to each other. It keeps its charge all the way, and in r²SCAN has a barrier back of at least 0.15 eV. Ways on which the charge leaves for a band weren't aimed at, and don't count. A move of under 2.5 Å counts only if the ion both loses a metal and gains one. Changing places with an O was hardly searched. A hop may only cross the void that it's in, and leaving that can take several times as much, so the lowest doesn't show how mobile it is. A hop's barrier is r²SCAN's highest saddle over the start, with no zero-point energy or correction for images. Where it has several, those within 0.1 eV of that one were tested too, and some lower ones, as where its prefactor is large. Its rate adds the waiting time over any of them that lengthens the wait by a quarter or more in some method. An untested one may still be the slowest. A rate is along that one way, and counts no time in any minimum but the start. A hop's end may fall further. A single hop may be undone, so these aren't the activation energies of diffusion. Climbing-image nudged elastic bands (NEBs) ran towards the likeliest neighbouring minima. A saddle was sought at each hump, and any that converged was relaxed down both sides, until saddles, or NEBs with no hump, joined the two ends, or a few rounds had run. The lowest hops found are given, with each sort of end in turn. Rates are from harmonic transition-state theory with quantum modes and no thermal expansion, times Skodje and Truhlar's tunnelling factor for a parabolic barrier. A prefactor is one saddle's rate divided by exp(−barrier/kT), so it includes the zero-point energy, which the barrier leaves out. Every method's rate has r²SCAN's prefactor, in which any other mode within 15 cm⁻¹ of zero counts as 15. The modes are the whole cell's, at the lower cutoff. Structures and charges are r²SCAN's. A way that was still unjoined after a few rounds of NEBs was dropped, unless those put it under every joined hop, in which case more were run. In, Ga and Zn count as bonded to O, F or N within 2.65, 2.35 and 2.5 Å, and to Cl within 0.35 more. Two anions are bonded within 2.1 Å, or 2.3 with Cl. A metal's count of O leaves out an added O₂. Its bond to O is broken or made if it passes that length by 0.15 Å on both sides.", "film's_making": "The film is modelled by 8 cubic, periodic and stoichiometric cells of 154 atoms, with no surface and no hydrogen of their own. A learned potential cooled each from a melt, at 10 K/ps from 1,900 to 700 K, at no pressure. r²SCAN relaxed the cells to zero pressure, though a cube keeps a shear stress of about 1 GPa, and aged them: it put a vacancy (neutral, and +2) or a proton at each O, or a hydride beside each metal atom, relaxed, undid that and relaxed again, and kept any form that was over 0.04 eV lower with no O–O or metal–metal bond. A wider search can still find lower ones. A sputtered or ALD film isn't made so, and its structure may differ.", "known_errors": "At 14 sites of seven such defects in two compositions, r²SCAN's search was repeated with about twice the starts and paths. Two, of F and Cl in an O's place, found lower starts and hadn't ended. Of the others' 14 lowest barriers, eight stayed within 0.05 eV, and six fell, by 3 to 23%, so a lower hop is often missed. Converged again in cells four times as large, in r²SCAN at the lower cutoff, 13 barriers moved by 0.06 eV (root mean square; 4% of their mean), and one of them by about 20%. Another, which moves 26 atoms, didn't converge there. At the same structures, 94 r²SCAN barriers, none of them O₂'s, differed in VASP by 0.05 eV (root mean square; 4% of their mean), and the oxide ion's by 9%. Against the RPA at the same structures, 131 barriers of F, Cl, N₂ and the oxide ion differed by 8% in r²SCAN, 4% in HSE06, 5% in DD-PBE0 and 14% in HISS (root mean squares, over their mean of 1.3 eV). These defects' prefactors weren't tested, and nor was the harmonic approximation.", "lab_check": "We know of no measured barrier or rate that is surely this defect's, so these values are unchecked.", "cell": {"atoms": "In7 Ga21 Zn42 O84", "side_Å": 12.47, "film's_density_g/cm³": 5.44}, "site": "cell 4, site 70, an O that was chosen at random, apart from its cell's others, though its defect then led to a lower form of the cell", "charges": [{"charge": "−1", "start": {"it_is": "a chloride ion", "its_anions": [{"atom": "Cl", "its_metals_(and_how_many_O_each_has)": "In at 2.55 Å (5 O), Zn at 2.58 Å (3 O), Zn at 2.64 Å (4 O)", "Bader_charge_e": -0.68}]}, "search": "21 relaxations at neighbouring places, 30 NEBs and 27 saddles, some of which may be the same", "hops": [{"hop": "Cl moves to another place", "its_move_Å": 3.58, "its_metals": {"kept": "none", "lost": "InZn2", "gained": "InZn2"}, "saddles_on_the_way": 5, "film's_change": {"furthest_move": "Cl by 3.58 Å", "move_over_0.5_Å": "1 Cl and 5 O", "bonds_broken": "1 In–O and 3 Zn–O", "bonds_made": "1 Zn–O"}, "saddle": {"its_unstable_mode_moves_most": "O", "its_anions": [{"atom": "Cl", "its_metals_(and_how_many_O_each_has)": "Zn at 2.26 Å (4 O), Zn at 2.57 Å (4 O), In at 2.66 Å (5 O)", "Bader_charge_e": -0.66}], "moving_O's_metals": "Ga at 1.79 Å (4 O), Zn at 1.87 Å (4 O), Zn at 2.08 Å (5 O)", "atoms_within_3.5_Å_of_the_moving_O_xyz": "O 0.00 0.00 0.00; Ga -1.17 0.32 1.31; Zn 1.17 -0.72 -1.27; Zn -0.97 1.26 -1.34; O 0.49 0.65 -2.48; O -2.42 1.24 0.24; O -0.46 2.00 1.92; Zn 0.99 2.57 0.83; Cl 0.05 -2.39 1.82; O 0.21 2.98 -0.93; O 0.54 -2.52 -1.99; O -1.71 -0.41 2.87; O -2.08 -2.79 -0.29", "imaginary_wavenumber_cm⁻¹": 80}, "end": {"it_is": "a chloride ion", "its_anions": [{"atom": "Cl", "its_metals_(and_how_many_O_each_has)": "Zn at 2.24 Å (3 O), Zn at 2.56 Å (3 O), In at 2.66 Å (5 O)", "Bader_charge_e": -0.66}]}, "end_over_the_start_eV": {"r²SCAN": 0.7, "HSE06": 0.74, "DD-PBE0": 0.77, "HISS": 0.78, "HSE06, relaxed": 0.74}, "barrier_eV": {"r²SCAN": 0.93, "HSE06": 0.92, "DD-PBE0": 0.91, "HISS": 0.86, "HSE06, relaxed": 0.92}, "barrier's_range_across_methods": {"eV": 0.07, "percent_of_their_mean": 8}, "zero-point_change_eV": 0.01, "rates": {"100 °C": {"prefactor_THz": 11.0, "log10_of_the_rate_per_second": {"r²SCAN": 0.4, "HSE06": 0.6, "DD-PBE0": 0.8, "HISS": 1.4, "HSE06, relaxed": 0.6}, "range_in_decades": 1.0}, "250 °C": {"prefactor_THz": 12.0, "log10_of_the_rate_per_second": {"r²SCAN": 4.1, "HSE06": 4.2, "DD-PBE0": 4.3, "HISS": 4.8, "HSE06, relaxed": 4.2}, "range_in_decades": 0.7}, "400 °C": {"prefactor_THz": 13.0, "log10_of_the_rate_per_second": {"r²SCAN": 6.1, "HSE06": 6.2, "DD-PBE0": 6.3, "HISS": 6.7, "HSE06, relaxed": 6.2}, "range_in_decades": 0.5}}}, {"hop": "Cl moves to another place", "its_move_Å": 2.74, "its_metals": {"kept": "none", "lost": "InZn2", "gained": "Zn3"}, "saddles_on_the_way": 6, "film's_change": {"furthest_move": "O by 3.74 Å", "move_over_0.5_Å": "5 O, 1 Cl, 3 Zn and 1 Ga", "bonds_broken": "1 In–O, 1 Ga–O and 7 Zn–O", "bonds_made": "1 In–O, 2 Ga–O and 4 Zn–O"}, "saddle": {"its_unstable_mode_moves_most": "O", "its_anions": [{"atom": "Cl", "its_metals_(and_how_many_O_each_has)": "In at 2.54 Å (5 O), Zn at 2.56 Å (5 O), Zn at 2.81 Å (4 O), Zn at 2.83 Å (3 O)", "Bader_charge_e": -0.67}], "moving_O's_metals": "Zn at 1.87 Å (4 O), Zn at 1.89 Å (4 O), Zn at 1.90 Å (4 O)", "atoms_within_3.5_Å_of_the_moving_O_xyz": "O 0.00 0.00 0.00; Zn 1.57 -0.80 -0.63; Zn -1.51 -1.10 -0.33; Zn -0.90 1.44 0.86; O 2.50 0.46 0.63; O -2.29 -0.13 1.26; O 0.66 -0.98 -2.42; O 0.17 1.14 2.54; O -1.88 0.06 -2.07; Zn 1.84 2.20 -0.02; Ga 1.86 0.23 2.35; Zn -0.16 0.52 -3.22; Zn -1.46 -0.07 3.07; O -2.06 2.75 -0.01; O -1.37 -3.09 -0.89", "imaginary_wavenumber_cm⁻¹": 87}, "end": {"it_is": "a chloride ion", "its_anions": [{"atom": "Cl", "its_metals_(and_how_many_O_each_has)": "Zn at 2.26 Å (4 O), Zn at 2.36 Å (4 O), Zn at 2.54 Å (3 O)", "Bader_charge_e": -0.67}]}, "end_over_the_start_eV": {"r²SCAN": 0.39, "HSE06": 0.44, "DD-PBE0": 0.46, "HISS": 0.47, "HSE06, relaxed": 0.44}, "barrier_eV": {"r²SCAN": 1.82, "HSE06": 1.88, "DD-PBE0": 1.92, "HISS": 2.02, "HSE06, relaxed": 1.85}, "barrier's_range_across_methods": {"eV": 0.2, "percent_of_their_mean": 10}, "zero-point_change_eV": -0.05, "rates": {"100 °C": {"prefactor_THz": 1200.0, "log10_of_the_rate_per_second": {"r²SCAN": -9.5, "HSE06": -10.3, "DD-PBE0": -10.9, "HISS": -12.2, "HSE06, relaxed": -9.9}, "range_in_decades": 2.7}, "250 °C": {"prefactor_THz": 1100.0, "log10_of_the_rate_per_second": {"r²SCAN": -2.5, "HSE06": -3.1, "DD-PBE0": -3.5, "HISS": -4.4, "HSE06, relaxed": -2.8}, "range_in_decades": 1.9}, "400 °C": {"prefactor_THz": 1000.0, "log10_of_the_rate_per_second": {"r²SCAN": 1.4, "HSE06": 0.9, "DD-PBE0": 0.6, "HISS": -0.1, "HSE06, relaxed": 1.1}, "range_in_decades": 1.5}}, "notes": ["Its prefactor is unusually large, as the modes are much softer at the saddle. The harmonic rate may be too high, or another of its saddles may limit it."]}], "barriers_of_the_other_hops_that_were_found,_in_r²SCAN_at_the_lower_cutoff_eV": [2.08, 2.4], "notes": ["r²SCAN's search also met a minimum 0.21 eV under the start, with the defect 4.9 Å away and 5 of the atoms moved by over 0.5 Å."]}], "note_on_the_runs": "A run of rough relaxations has up to four, with the time of all and the steps of the longest.", "run_times": ["rough r²SCAN relaxations of a search, in our DFT code, 6 runs (155 atoms): 145 to 926 s each on 4 vCPUs (AMD EPYC, Intel Xeon).", "rough r²SCAN bands, with their saddles and descents, in our DFT code, 30 runs (155 atoms): 359 to 6,580 s each on 4 vCPUs (AMD EPYC, Intel Xeon).", "r²SCAN saddle search and single point, in our DFT code, 2 runs (155 atoms): 274 to 283 s each on 8 vCPUs (Intel Xeon).", "single points in HSE06, DD-PBE0, HISS, with the search for lower states, in our DFT code, 4 runs (155 atoms): 37 to 52 s each on one H100.", "HSE06 saddle search and single point, in our DFT code, 2 runs (155 atoms): 23 to 40 s each on one H100.", "r²SCAN relaxation and single point, in our DFT code, 2 runs (155 atoms): 202 to 212 s each on 8 vCPUs (AMD EPYC, Intel Xeon).", "HSE06 relaxation and single point, in our DFT code, 2 runs (155 atoms): 21 to 27 s each on one H100.", "the whole cell's rough r²SCAN force constants, by finite differences, in our DFT code, 4 runs (155 atoms): 153 to 166 s each on one H100.", "single points in r²SCAN, HSE06, DD-PBE0, HISS, with the search for lower states, in our DFT code, 2 runs (155 atoms): 39 to 51 s each on one H100."]}